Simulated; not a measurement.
{"formula": "Hf6Al6N", "space_group": "Fd-3m", "property": "orbital make-up of the electronic states", "method": {"name": "r²SCAN, with Löwdin's projections of the states", "program": "our DFT code", "known_error": "In our tests on 61 crystals, our DFT code and VASP agreed within 0.05 eV on a centre and 1 point on a share nine times in ten, but another choice of orbitals often changes a share by 10 to 60% of itself, and typically moves a centre by 0.1 eV, or by 0.3 for an early metal's d and 0.7 for a metal's p."}, "notes": ["Our DFT code projects the states on free atoms' orbitals, made orthogonal by Löwdin's method, and our own script averages over energy, so counts and shares are approximate.", "A shell's centre is the mean energy of the middle 80% of its filled states, over all its element's atoms, and its marks are the means around their 10% and 90% points. Its count includes its share of the bonds, so a formally empty shell has one too.", "What a shell has below the lowest energy that is counted, as in the 2s bands of N, O and F, is left out, so its count can be short.", "Energies are from the Fermi level, and states are counted down to −12 eV. A shell may have gaps between its marks, so its centre is a mean and needn't be a level. Weight in a distant band can pull a mark far out, and the centre too.", "Densities of states are of both spins, and are converged to about 5%, except beside narrow peaks and in dips. Those at the Fermi level are averaged over about 0.1 eV, so beside a steep edge they take in its tail.", "The rest of the states lies in shells that aren't named, such as most elements' outer s, or in no orbital, as between the atoms. Most metals' empty p shells aren't projected on, so their neighbours' counts and shares take in part of that weight.", "These states are calculated without spin–orbit coupling, which would split Hf 5d."], "structure": {"origin_choice": 2, "cell": {"a": 12.122}, "sites": [["Hf", "48f", 0.4357, 0.125, 0.125], ["Al", "16c", 0, 0, 0], ["Al", "32e", 0.2116, 0.2116, 0.2116], ["N", "8b", 0.375, 0.375, 0.375]], "relaxed_in": "r²SCAN", "starting_structure": "a guess, made by putting other elements into another crystal's structure, and relaxing or resizing it with learned potentials"}, "values": {"filled_shells": {"Hf 5d": {"electrons_per_atom": 3.0, "centre_eV": -1.9, "lower_mark_eV": -5.2, "upper_mark_eV": -0.3}, "Al 3p": {"electrons_per_atom": 2.3, "centre_eV": -3.52, "lower_mark_eV": -7.6, "upper_mark_eV": -0.8}, "N 2p": {"electrons_per_atom": 4.1, "centre_eV": -4.65, "lower_mark_eV": -5.8, "upper_mark_eV": -2.6}}, "states_at_the_fermi_level_per_eV_per_atom": 0.46, "mean_states_per_eV_per_atom_in_ranges_from_the_fermi_level": {"−1.5 to 0 eV": 0.66, "−0.3 to 0 eV": 0.57, "0 to 0.3 eV": 0.42, "0 to 1.5 eV": 0.36}, "shares_at_the_fermi_level_percent": {"Hf 5d": 71, "Al 3p": 19, "N 2p": 1, "the rest": 9}, "states_at_the_fermi_level_per_eV_per_atom_of_its_element": {"Hf 5d": 0.71, "Al 3p": 0.19, "N 2p": 0.039}}, "ground_state": {"method": "r²SCAN", "program": "our DFT code", "energy_above_hull_meV_per_atom": 10, "magnetic_order": "none"}, "notes_on_the_results": {"notes": ["Within 1.5 eV of the Fermi level the density of states, per eV and atom and averaged over about 0.1 eV, is highest (0.92) at −0.35 eV. It stays above half of that from −1.73 to −0.03 eV, which reaches beyond those 1.5 eV. Within 1.5 eV of the Fermi level it is lowest (0.24) at +0.45 eV."]}, "run_times": {"this_property": ["Our DFT code, r²SCAN single point with density of states (26 atoms, 5×5×5 k-mesh, 10×10×10 k-mesh for the density of states): 40 s on 16 vCPUs (AMD EPYC)."]}}